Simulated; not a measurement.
{"series": "Local modes of C_Al–v_O in α-Al₂O₃, by charge", "what_changes": "the charge", "about": "These values are gathered from the members' own records, and the series may have further members that aren't given here. A pair of members is compared in the methods that have both. The methods disagree on it if two put it in opposite orders, each by more than any stated margin, and it's otherwise too close to tell if one is within that margin. Signs are counted likewise. A percentage is null where the mean size is within the margin. Agreement between methods doesn't show that they're right.", "quantities": [{"quantity": "the harmonic wavenumber of the highest local vibrational mode of the defect's light atoms and their neighbours, in cm⁻¹", "methods_and_checks": ["Plane-wave PAW DFT in VASP, by finite displacements, in cells of 64 to 224 sites. Each method relaxes the defect itself, on one fixed lattice. A mode counts as local only outside the host's phonon bands, so a defect with none may still vibrate faster than one whose mode lies in a gap between them. Another method's value is for the mode that is highest in r²SCAN, though it may not be that method's own highest. It's r²SCAN's value times their ratio, which may be from a smaller cell or fewer k-points. A small v is a vacancy. For modes of heavier atoms, r²SCAN passed a check against 45 measured lines in semiconductors, with none in an oxide. It found no mode for one. Its harmonic values of the rest were 2.0% off on average and 9% at worst, and its changes between defects in one host were 8% off, with the right sign in 269 of the 270 that were over 3%. HSE06 was about 2% off, and PBEsol and RPBE 3 to 4% too low."], "members": [{"member": "+1", "note": "In r²SCAN it lies 32% above the host's phonon bands. The light atom with the largest share is C (60%), which is nearest to O at 1.33 Å and O at 1.35 Å.", "r²SCAN": 1159.0, "HSE06": 1212.0, "PBEsol": 1142.0, "RPBE": 1120.0}, {"member": "+3", "note": "In r²SCAN it lies 69% above the host's phonon bands. The light atom with the largest share is C (74%), which is nearest to O at 1.29 Å and O at 1.29 Å.", "r²SCAN": 1478.0, "HSE06": 1518.0, "PBEsol": 1475.0, "RPBE": 1462.0}], "agreement": {"margin": 10.0, "all methods": {"on_each_member's_sign": {"agree": 2, "disagree": 0}, "on_each_pair's_order": {"agree": 1, "disagree": 0}}, "HSE06 against r²SCAN": {"on_each_member's_sign": {"agree": 2, "disagree": 0}, "on_each_pair's_order": {"agree": 1, "disagree": 0}, "mean_difference": 46.5, "mean_absolute_difference_as_percent_of_the_mean_size": 3.5, "mean_absolute_difference_in_changes_between_members_as_percent_of_their_mean_size": 4.1}, "PBEsol against r²SCAN": {"on_each_member's_sign": {"agree": 2, "disagree": 0}, "on_each_pair's_order": {"agree": 1, "disagree": 0}, "mean_difference": -10.0, "mean_absolute_difference_as_percent_of_the_mean_size": 0.8, "mean_absolute_difference_in_changes_between_members_as_percent_of_their_mean_size": 4.4}, "RPBE against r²SCAN": {"on_each_member's_sign": {"agree": 2, "disagree": 0}, "on_each_pair's_order": {"agree": 1, "disagree": 0}, "mean_difference": -27.5, "mean_absolute_difference_as_percent_of_the_mean_size": 2.1, "mean_absolute_difference_in_changes_between_members_as_percent_of_their_mean_size": 7.2}}}]}